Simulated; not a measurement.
{"material": "P-4m2 HgCdTe₂(001) [zincblende (100)] on F-43m GaN(100)", "family": "junctions of semiconductors and insulators", "design": {"substrate": "GaN F-43m", "film": "HgCdTe2", "fit": 1}, "method": "One abrupt interface between two stoichiometric slabs in vacuum, at 0 K, with the film strained to the substrate. Indices are on the axes of each space group's standard setting. Each crystal was relaxed beforehand in r²SCAN+rVV10 in VASP. The learned potential PET-MAD ranked its faces and endings, and with D3 chose the arrangement, and but for magnetic metals and some other magnets set the film's thinning and inner displacements and each slab's far face, which DFT holds as they are. r²SCAN+rVV10 in our DFT code (PAW, 480 eV, dipole correction) relaxed up to 6 Å on each side of the interface, and the same atoms of each slab alone, for up to three pairs of endings. The values are those of the pair with the highest work of separation less the cost of its two cuts, which is the potential's less what the bare slabs gain in DFT. A further search with PET-MAD and D3 then tried HgCdTe₂(001) with endings that keep alternate atoms of a plane, as on a chessboard. Its best pair of endings was relaxed in the same way, with its next if that was within 0.5 J/m², unless the potential put them over 1.5 J/m² behind the first search's best. They're ranked against single points of the first search's leading pair on that build, whose relaxed bare substrate they use where they share it. In that ranking the cuts' costs are from the bare slabs' DFT energies, with the potential's allowance for one face of a slab having relaxed more than the other. Any lead of under 0.4 J/m² then counts as a tie, as does one against a further pair that rests on the cost of a slab whose two faces are unlike. Band edges are those of the unstrained bulk crystals in HSE06, plus any spin–orbit shift, lined up by the atoms' potentials in each slab's middle, and followed to the interface along any field there. The spin–orbit shifts of HgCdTe₂ are HSE06's own, on that build. They're how far the whole zone's edges move, against the mean potential, when the coupling is turned on. The spin–orbit shifts of GaN are from r²SCAN in VASP.", "check_against_measurements": {"summary": "The valence offsets were compared with published measurements on 103 pairs, whatever face was measured, and the conduction offsets on 40, many of them derived from measured gaps. They were 0.91 and 0.93 eV off (root mean square). Half of the valence offsets were within 0.38 eV, but 19 missed by over 1 eV, and the worst by 3.9 eV. Sorted afterwards, those with a face that is said to be made neutral by a partly filled plane, or with a warning of a field, did no better than predicting no change, and those with a gap of over 6 eV were about 1.2 eV off. The work and the dipole are unchecked. About a fifth of the library was added after this comparison: most of its magnets, ordered alloys and semimetals, every crystal of over 24 atoms, and those with Pr, Nd or a noble gas.", "properties": {"valence offset": {"bar": "missed, with a mean error in a change of 0.92 eV, against a bar of 0.35 and 1.76 for predicting no change", "least_change_taken_as_resolved": "0.95 eV"}, "conduction offset": {"bar": "missed, with a mean error in a change of 0.70 eV, against a bar of 0.35 and 1.42 for predicting no change", "least_change_taken_as_resolved": "0.95 eV"}}}, "known_limit": "Our DFT code often warns that a k-mesh, which is shifted off Γ, lacks the crystal's symmetry. For 107 bulk crystals with that warning, the HSE06 gaps were within 0.1 eV of VASP's. Its effect on the slabs is untested.", "warnings": ["Under this face, HgCdTe₂'s ordered cell has planes with unlike shares of Hg and Cd, where a random alloy's are alike. So its bare levels and the values belong to this ordering and ending, and needn't be the alloy's.", "HgCdTe₂ is a small ordered cell, which stands for a crystal whose mixed atoms are usually disordered. Its gap and band edges may differ from a random one's by a few tenths of an eV.", "Nothing tests how far the two crystals would react in time, or whether this interface could be grown. Other faces, endings or oxygen contents can give very different values."], "caution": "Some of these results are doubtful; see the notes after them.", "substrate": {"formula": "GaN", "space_group": "F-43m", "lattice_lengths_A": [4.497, 4.497, 4.497], "face": "(100)", "cells_in_the_ending": 2, "outer_planes_before_relaxing": "N, Ga₂ at 1.1 Å, N₂ at 2.2 Å", "on_the_relaxed_bare_face": "each element's outermost atom lies at a depth of 0.0 Å for N and 1.2 Å for Ga", "hse06_gap_eV": 3.0, "r2scan_rvv10_gap_without_spin_orbit_coupling_eV": 2.16, "spin_orbit_coupling_included": true, "bare_ionisation_energy_eV": null, "bare_electron_affinity_eV": null}, "film": {"formula": "HgCdTe2", "space_group": "P-4m2", "lattice_lengths_A": [4.609, 4.609, 6.555], "face": "(001)", "cells_in_the_ending": 2, "outer_planes_before_relaxing": "Te, Cd₂ at 1.6 Å", "on_the_relaxed_bare_face": "each element's outermost atom lies at a depth of 0.0 Å for Te, 2.1 Å for Cd and 5.4 Å for Hg", "note": "The lattice lengths are the unstrained crystal's, and the bare levels the strained film's.", "hse06_gap_eV": 0.38, "r2scan_rvv10_gap_without_spin_orbit_coupling_eV": 0.29, "spin_orbit_coupling_included": true, "bare_ionisation_energy_eV": null, "bare_electron_affinity_eV": null}, "fit": "2 cells of HgCdTe₂(001) on 4 of GaN(100), in 40.4 Å² and 104 atoms; the film is strained by −2.4% and −2.4% in the plane and +3.6% along its normal", "values": {"valence_offset_eV": 1.62, "conduction_offset_eV": -1.0, "work_of_separation_J_per_m2": null, "shortest_distance_across_A": 2.06, "interface_dipole_eV": null, "alignment": "straddling (type I), with the lower conduction edge in HgCdTe₂ and the higher valence edge in HgCdTe₂"}, "standard_errors": {"work_of_separation_J_per_m2": null, "valence_offset_eV": 0.61, "conduction_offset_eV": 0.61, "interface_dipole_eV": null, "shortest_distance_across_A": 0.07}, "definitions": {"valence_offset_eV": "The film's valence edge less the substrate's.", "conduction_offset_eV": "The film's conduction edge less the substrate's.", "work_of_separation_J_per_m2": "The energy to part the interface into two relaxed slabs, with the film still strained.", "shortest_distance_across_A": "The shortest distance between an atom of the substrate and one of the film.", "interface_dipole_eV": "How far joining raises the film's levels against the substrate's, from where a common vacuum level puts them.", "standard_errors": "Rough allowances for tied endings, a field in a slab, charge in r²SCAN's bands or a semimetal's gap on the k-mesh. They aren't statistical, and leave out the method's own error."}, "search": ["GaN(100) is made neutral by a partly filled outer plane, and ends, before relaxing and in 2 cells of its face, in N, Ga₂ at 1.1 Å, N₂ at 2.2 Å", "HgCdTe₂(001) is made neutral by a partly filled outer plane, and ends, before relaxing and in 2 cells of its face, in Te, Cd₂ at 1.6 Å", "HgCdTe₂'s indices are on its ordered cell's axes, and its (001) is the (100) face of its parent zincblende"], "other_endings": null, "bonding": "shortest distance across 2.06 Å (Te–N, the film's atom first); contacts within 1.17 times their covalent radii and 0.7 Å of both atoms' shortest: Te–N 2.5 per nm² at 2.06 Å, Cd–N 4.9 per nm² at 2.21–2.28 Å, Cd–Ga 4.9 per nm² at 2.70–2.74 Å, Te–Ga 4.9 per nm² at 2.74 Å", "structure": {"cell_A": [[0.0, 6.359, 0.0], [-6.359, 0.0, 0.0], [0.0, 0.0, 61.44]], "symbols": "N Ga Ga N N Ga Ga N N Ga Ga N N Ga Ga N N Ga Ga N N Ga Ga N N Ga Ga N N Ga Ga N N Ga Ga N N Ga Ga N N Ga Ga N N Ga Ga N N Ga Ga N N Ga Ga N N Ga Ga N N Ga Ga N N Ga Ga N N Ga Ga N Te Hg Hg Te Te Cd Cd Te Te Hg Hg Te Te Cd Cd Te Te Hg Hg Te Te Cd Cd Te Te Hg Hg Te Te Cd Cd Te", "substrate_atoms": 72, "positions_from_the_learned_potential_A": [[-0.06, 1.59, 6.95], [-3.17, 3.44, 8.17], [-6.35, 2.92, 8.17], [-4.77, 3.18, 9.27], [-1.59, 3.18, 9.27], [-4.75, 1.59, 10.41], [-4.79, 4.77, 10.41], [-0.0, 1.59, 11.51], [-6.36, 4.77, 11.53], [-3.18, 3.18, 12.65], [-0.0, 3.18, 12.65], [-4.77, 3.18, 13.77], [-1.59, 3.18, 13.77], [-1.59, 4.77, 14.9], [-1.59, 1.59, 14.9], [-0.0, 1.59, 16.02], [-0.0, 4.77, 16.02], [-3.18, 3.18, 17.14], [0.0, 3.18, 17.14], [-4.77, 3.18, 18.27], [-1.59, 3.18, 18.27], [-4.77, 1.59, 19.39], [-4.77, 4.77, 19.39], [0.0, 1.59, 20.52], [0.0, 4.77, 20.52], [-3.17, 3.18, 21.64], [-0.0, 3.18, 21.64], [-4.77, 3.16, 22.76], [-1.59, 3.18, 22.78], [-1.58, 4.79, 23.88], [-1.59, 1.57, 23.88], [-0.02, 1.56, 25.02], [-6.32, 4.79, 24.98], [-6.26, 6.34, 26.17], [-6.32, 3.18, 26.11], [-1.62, 3.29, 27.09], [-3.24, 4.77, 6.95], [-6.35, 0.26, 8.17], [-3.17, 6.1, 8.17], [-1.59, 6.36, 9.27], [-4.77, 0.0, 9.27], [-1.57, 4.77, 10.41], [-1.61, 1.59, 10.41], [-3.18, 4.77, 11.51], [-3.18, 1.59, 11.53], [-0.0, 6.36, 12.65], [-3.18, 6.36, 12.65], [-1.59, 6.36, 13.77], [-4.77, 6.36, 13.77], [-4.77, 1.59, 14.9], [-4.77, 4.77, 14.9], [-3.18, 4.77, 16.02], [-3.18, 1.59, 16.02], [0.0, 0.0, 17.14], [-3.18, 0.0, 17.14], [-1.59, 0.0, 18.27], [-4.77, 0.0, 18.27], [-1.59, 4.77, 19.39], [-1.59, 1.59, 19.39], [-3.18, 4.77, 20.52], [-3.18, 1.59, 20.52], [-0.0, 0.0, 21.62], [-3.18, 0.0, 21.62], [-1.59, 6.36, 22.75], [-4.77, 0.01, 22.73], [-4.78, 1.57, 23.88], [-4.78, 4.78, 23.83], [-3.21, 4.82, 24.96], [-3.17, 1.55, 25.01], [-3.19, 3.2, 26.02], [-3.3, 6.34, 26.17], [-4.76, 0.23, 27.33], [-4.25, 0.49, 54.49], [-2.45, 0.02, 52.56], [-4.74, 2.28, 52.55], [-3.76, 4.16, 50.85], [-0.59, 0.98, 50.85], [-5.6, 5.5, 49.18], [-2.4, 2.35, 49.17], [-3.98, 0.76, 47.5], [-0.8, 3.94, 47.5], [-2.39, 5.52, 45.79], [-5.57, 2.35, 45.79], [-3.98, 3.94, 44.09], [-0.8, 0.76, 44.09], [-5.57, 5.52, 42.4], [-2.39, 2.35, 42.4], [-3.98, 0.76, 40.71], [-0.8, 3.94, 40.71], [-2.39, 5.52, 39.0], [-5.57, 2.35, 39.0], [-3.98, 3.94, 37.3], [-0.8, 0.76, 37.3], [-5.57, 5.52, 35.61], [-2.39, 2.35, 35.61], [-3.98, 0.76, 33.92], [-0.8, 3.94, 33.92], [-2.03, 5.83, 32.25], [-5.49, 2.46, 32.24], [-3.72, 3.68, 30.48], [-0.79, 1.09, 30.4], [-5.18, 5.67, 29.29], [-4.67, 2.36, 28.13], [-1.59, 5.15, 27.99]], "relaxed_positions_A": [[-0.06, 1.59, 6.95], [-3.17, 3.44, 8.17], [-6.35, 2.92, 8.17], [-4.77, 3.18, 9.27], [-1.59, 3.18, 9.27], [-4.75, 1.59, 10.41], [-4.79, 4.77, 10.41], [-0.0, 1.59, 11.51], [-6.36, 4.77, 11.53], [-3.18, 3.18, 12.65], [0.0, 3.18, 12.65], [-4.77, 3.18, 13.77], [-1.59, 3.18, 13.77], [-1.59, 4.77, 14.9], [-1.59, 1.59, 14.9], [0.0, 1.59, 16.02], [0.0, 4.77, 16.02], [-3.18, 3.18, 17.14], [0.0, 3.18, 17.14], [-4.77, 3.18, 18.27], [-1.59, 3.18, 18.27], [-4.77, 1.59, 19.39], [-4.77, 4.77, 19.39], [0.0, 1.59, 20.52], [0.0, 4.77, 20.52], [-3.17, 3.18, 21.64], [-0.0, 3.18, 21.64], [-4.77, 3.16, 22.76], [-1.59, 3.18, 22.78], [-1.58, 4.79, 23.9], [-1.59, 1.57, 23.88], [-0.02, 1.55, 25.01], [-6.32, 4.8, 24.98], [-6.26, 6.34, 26.19], [-6.32, 3.18, 26.1], [-1.61, 3.3, 27.1], [-3.24, 4.77, 6.95], [-6.35, 0.26, 8.17], [-3.17, 6.1, 8.17], [-1.59, 6.36, 9.27], [-4.77, 0.0, 9.27], [-1.57, 4.77, 10.41], [-1.61, 1.59, 10.41], [-3.18, 4.77, 11.51], [-3.18, 1.59, 11.53], [0.0, 6.36, 12.65], [-3.18, 6.36, 12.65], [-1.59, 6.36, 13.77], [-4.77, 6.36, 13.77], [-4.77, 1.59, 14.9], [-4.77, 4.77, 14.9], [-3.18, 4.77, 16.02], [-3.18, 1.59, 16.02], [0.0, 0.0, 17.14], [-3.18, 0.0, 17.14], [-1.59, 0.0, 18.27], [-4.77, 0.0, 18.27], [-1.59, 4.77, 19.39], [-1.59, 1.59, 19.39], [-3.18, 4.77, 20.52], [-3.18, 1.59, 20.52], [-0.0, 0.0, 21.63], [-3.18, 0.0, 21.63], [-1.59, 6.36, 22.75], [-4.77, 0.01, 22.73], [-4.78, 1.57, 23.88], [-4.77, 4.78, 23.84], [-3.21, 4.81, 24.97], [-3.17, 1.55, 25.0], [-3.19, 3.19, 26.04], [-3.29, 6.34, 26.19], [-4.76, 0.24, 27.34], [-4.27, 0.47, 54.48], [-2.47, -0.0, 52.55], [-4.75, 2.26, 52.54], [-3.78, 4.14, 50.85], [-0.6, 0.96, 50.84], [-5.61, 5.47, 49.17], [-2.41, 2.33, 49.16], [-3.99, 0.74, 47.49], [-0.81, 3.91, 47.49], [-2.4, 5.5, 45.78], [-5.58, 2.32, 45.78], [-3.99, 3.91, 44.08], [-0.81, 0.74, 44.08], [-5.58, 5.5, 42.39], [-2.4, 2.32, 42.39], [-3.99, 0.74, 40.7], [-0.81, 3.91, 40.7], [-2.4, 5.5, 39.0], [-5.58, 2.32, 39.0], [-3.99, 3.91, 37.29], [-0.81, 0.74, 37.29], [-5.58, 5.5, 35.6], [-2.4, 2.32, 35.6], [-3.99, 0.74, 33.91], [-0.81, 3.91, 33.91], [-2.02, 5.83, 32.25], [-5.48, 2.45, 32.25], [-3.74, 3.69, 30.49], [-0.79, 1.11, 30.41], [-5.18, 5.7, 29.32], [-4.68, 2.38, 28.14], [-1.59, 5.16, 27.99]], "largest_force_eV_per_A": 0.057}, "notes_on_the_results": {"warnings": ["Alone, the slab of GaN has states deep in its gap, as a face that isn't fully reconstructed does. Its bare levels, the dipole and the work may therefore be far from a real surface's, and so may the line-up where the crystals hardly bond.", "HgCdTe₂'s bare levels, and so the dipole, are those of its partly filled plane, and may be far from a real surface's. So may the line-up, where the crystals hardly bond.", "The joined cell has rearranged, moving an atom of Cd in HgCdTe₂ by 2.4 Å, and another search could end elsewhere.", "The crystals have begun to react or mix, and the values include that. These atoms have lost at least half of their shortest bonds to their own crystal, and are bonded to the other: 1 Te of HgCdTe₂ (from Cd to N).", "Another arrangement ties with the reported one, so its values could have come first.", "A pair of endings that didn't go on to DFT is about as low in the potential, and the standard errors don't allow for it.", "The comparison with measurements was made on an earlier build than this pair's runs, and wasn't repeated on theirs.", "The comparison with measurements had no search of the whole zone, and took every spin–orbit shift from r²SCAN, so it doesn't test how the edges of HgCdTe₂ are found here."], "why_null": "Values of bare_ionisation_energy_eV, bare_electron_affinity_eV, work_of_separation_J_per_m2, interface_dipole_eV and other_endings that aren't known to be sound are left out."}, "run_times": ["structure search with the learned potential PET-MAD and D3 (104 atoms): 214 s on 16 vCPUs (AMD EPYC).", "r²SCAN+rVV10 potentials and edges of a bulk crystal in our DFT code, 2 runs (2 to 4 atoms): 4 to 6 s each on 16 vCPUs (AMD EPYC).", "HSE06 band edges of a bulk crystal in our DFT code, 2 runs (2 to 4 atoms): 4 to 8 s each on 16 vCPUs (AMD EPYC).", "r²SCAN+rVV10 relaxation of a slab in our DFT code, 5 runs (32 to 104 atoms): 69 to 914 s each on 16 vCPUs (AMD EPYC).", "r²SCAN+rVV10 single point of a slab in our DFT code, 5 runs (32 to 104 atoms): 30 to 417 s each on 16 vCPUs (AMD EPYC, Intel Xeon).", "structure search with the learned potential PET-MAD and D3 (104 atoms): 211 s on 16 vCPUs (Intel Xeon).", "r²SCAN+rVV10 single point of a slab in our DFT code, 3 runs (104 atoms): 114 to 161 s each on 16 vCPUs (AMD EPYC).", "r²SCAN+rVV10 single point of a slab in our DFT code, 5 runs (32 to 72 atoms): 44 to 157 s each on 8 vCPUs (AMD EPYC, Intel Xeon).", "potentials and band edges of a bulk crystal in our DFT code, in r²SCAN+rVV10, 2 runs (2 to 4 atoms): 4 to 6 s each on 16 vCPUs (AMD EPYC, Intel Xeon).", "r²SCAN+rVV10 relaxation of a slab in our DFT code, 2 runs (104 atoms): 158 to 467 s each on 32 vCPUs (AMD EPYC, Intel Xeon).", "r²SCAN+rVV10 relaxation of a slab in our DFT code, 3 runs (32 to 72 atoms): 28 to 98 s each on 16 vCPUs (AMD EPYC, Intel Xeon).", "energies of bare slabs, with their faces cut and relaxed, in the learned potential PET-MAD with D3, 2 runs (32 to 72 atoms): 49 to 66 s each on 4 vCPUs (AMD EPYC).", "HSE06 band edges of GaN, at listed points and over the zone, in our DFT code (2 atoms): 10 s on 16 vCPUs (Intel Xeon).", "HSE06 band edges of HgCdTe₂, at listed points and over the zone, in our DFT code (4 atoms): 13 s on 16 vCPUs (AMD EPYC).", "HSE06 band edges of HgCdTe₂ over the zone, without and with spin–orbit coupling, each started from r²SCAN, in our DFT code (4 atoms): 36 s on 16 vCPUs (Intel Xeon)."]}